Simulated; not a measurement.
{"series": "Local modes of P_Si(+1) across hosts", "what_changes": "the host", "about": "These values are gathered from the members' own records, and the series may have further members that aren't given here. A pair of members is compared in the methods that have both. The methods disagree on it if two put it in opposite orders, each by more than any stated margin, and it's otherwise too close to tell if one is within that margin. Signs are counted likewise. A percentage is null where the mean size is within the margin. Agreement between methods doesn't show that they're right.", "quantities": [{"quantity": "the harmonic wavenumber of the highest local vibrational mode of the defect's light atoms and their neighbours, in cm⁻¹", "methods_and_checks": ["Plane-wave PAW DFT in VASP, by finite displacements, in cells of 64 to 224 sites. Each method relaxes the defect itself, on one fixed lattice. A mode counts as local only outside the host's phonon bands, so a defect with none may still vibrate faster than one whose mode lies in a gap between them. Another method's value is for the mode that is highest in r²SCAN, though it may not be that method's own highest. It's r²SCAN's value times their ratio, which may be from a smaller cell or fewer k-points. A small v is a vacancy. For modes of heavier atoms, r²SCAN passed a check against 45 measured lines in semiconductors, with none in an oxide. It found no mode for one. Its harmonic values of the rest were 2.0% off on average and 9% at worst, and its changes between defects in one host were 8% off, with the right sign in 269 of the 270 that were over 3%. HSE06 was about 2% off, and PBEsol and RPBE 3 to 4% too low."], "members": [{"member": "3C-SiC", "note": "In r²SCAN no such mode was found."}, {"member": "4H-SiC", "note": "In r²SCAN no such mode was found."}, {"member": "hafnon, HfSiO₄", "note": "In r²SCAN it lies 2% above the host's phonon bands, but so near them that the longest longitudinal optical waves, which the cell lacks, may reach it. The light atom with the largest share is P (29%), which is nearest to O at 1.54 Å and O at 1.54 Å.", "r²SCAN": 1137.0, "HSE06": 1148.0, "PBEsol": 1116.0, "RPBE": 1126.0}, {"member": "orthorhombic Si₂N₂O", "note": "In r²SCAN no such mode was found."}, {"member": "zircon, ZrSiO₄", "note": "In r²SCAN it lies 2% above the host's phonon bands, but so near them that the longest longitudinal optical waves, which the cell lacks, may reach it. The light atom with the largest share is P (30%), which is nearest to O at 1.54 Å and O at 1.54 Å.", "r²SCAN": 1130.0, "HSE06": 1139.0, "PBEsol": 1106.0, "RPBE": 1112.0}, {"member": "α-quartz SiO₂", "note": "In r²SCAN no such mode was found."}, {"member": "β-Si₃N₄", "note": "In r²SCAN no such mode was found."}], "agreement": {"margin": 10.0, "all methods": {"on_each_member's_sign": {"agree": 2, "disagree": 0}, "on_each_pair's_order": {"agree": 0, "disagree": 0, "too_close_to_tell": 1}}, "HSE06 against r²SCAN": {"on_each_member's_sign": {"agree": 2, "disagree": 0}, "on_each_pair's_order": {"agree": 0, "disagree": 0, "too_close_to_tell": 1}, "mean_difference": 10.0, "mean_absolute_difference_as_percent_of_the_mean_size": 0.9, "mean_absolute_difference_in_changes_between_members_as_percent_of_their_mean_size": null}, "PBEsol against r²SCAN": {"on_each_member's_sign": {"agree": 2, "disagree": 0}, "on_each_pair's_order": {"agree": 0, "disagree": 0, "too_close_to_tell": 1}, "mean_difference": -22.5, "mean_absolute_difference_as_percent_of_the_mean_size": 2.0, "mean_absolute_difference_in_changes_between_members_as_percent_of_their_mean_size": null}, "RPBE against r²SCAN": {"on_each_member's_sign": {"agree": 2, "disagree": 0}, "on_each_pair's_order": {"agree": 0, "disagree": 0, "too_close_to_tell": 1}, "mean_difference": -14.5, "mean_absolute_difference_as_percent_of_the_mean_size": 1.3, "mean_absolute_difference_in_changes_between_members_as_percent_of_their_mean_size": null}}}]}